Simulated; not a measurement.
{"property": "local vibrational modes of a defect", "host": "rhombohedral LaAlO₃", "formula": "LaAlO3", "defect": "Hf on a site of Al paired with an interstitial H", "symbol": "Hf_Al–H_i", "charge": "+1", "space_group_of_the_host": "R-3c", "series": ["Local modes of an interstitial H paired with another defect, in rhombohedral LaAlO₃", "Local modes of Hf_Al–H_i in rhombohedral LaAlO₃, by charge", "Local modes of Hf_Al–H_i(+1) across hosts"], "method": "Every value is calculated by DFT, and not measured, in the plane-wave PAW program VASP 6.6.1, and is in the meta-GGA r²SCAN unless it's under another method's name. The cell has 160 sites, on the lattice of r²SCAN in our DFT code, with one mean-value k-point, a cutoff of 500 eV and the PAW files Al, H_GW, Hf_sv_GW, La_GW and O_GW_new. Its charge has a uniform background, and its forces no correction for that. Each run began with a rough one in PBEsol, from neutral atoms, whose mismatch in charge can set off a BRMIX warning there. The form and spin that it starts from were the lowest at this charge in HSE06, in a search of many sites, shapes and spins in our DFT code, on an earlier build, in which this charge is stable for some Fermi levels. That leaves out states whose carrier spreads into the host's bands. Such a search misses a lower form in about 4% of cases. r²SCAN relaxed that start, and moved the light atom (H#1) by ±0.02 Å along three axes. The other force constants began as the perfect supercell's in r²SCAN, with guessed springs for new bonds. Those that a local mode needs were then calculated, by further moves along it, until at least 95% of it lay along calculated moves. That analysis is by our own code. To compare methods, the GGAs PBEsol and RPBE were each set to relax the defect in that cell, and to move it there along the highest of those modes, up to three (only the highest of a degenerate set), allowing for a small change in their shape. All keep that one lattice. Each method's own would change its values. There is no dispersion term, spin–orbit coupling, temperature or zero-point expansion of the lattice.", "lab_check": "For modes of H, r²SCAN passed a check against 43 measured lines, mostly stretches, in Si, Ge, III–V and II–VI compounds and oxides. Taking the anharmonic fundamental where one is given, it was 3.3% off on average and 12% at worst, and its changes between defects in one host were 15% off, with the right sign in all 61 that were over 3%. Ten of those stretches have only a harmonic value, which was 5% too high on average. With the same anharmonic shifts, HSE06 was about 4% off (mostly too high), PBEsol 6% (mostly too low) and RPBE 3%. Over both H and heavier atoms, 45 isotope shifts were 4.6% off. Most of the measured lines were read in abstracts, reviews and tables, and no mode in a gap of the host's bands was among them.", "known_error": "Most defects' modes in such crystals differ by under 3% between this cell and a smaller one. But among those for which the smaller was given up, as here, they differed by up to 15%, and no cell larger than this one was tried. Harder PAW files at 950 eV changed 115 defects' modes by 0.5% on average and 7% at most. Moving every atom changed three defects' by at most 0.2%. A mode near a band's edge can count as local in one cell and not in another, and one can be missed if it's weakly localised, above all in a gap, or if it lies mostly on a displaced neighbour. Under 1,000 cm⁻¹ HSE06's values, which come from its forces, are now and then rough. ", "definitions": "A local mode here lies outside the perfect crystal's phonon bands (over 1% above their top, or in a gap and 2.5% clear of them), and has at least 30% of its kinetic energy on the light atoms and their neighbours. The defect's other atoms may have modes of their own, which are given apart, and only where they were calculated and lie over 2% above the bands. The point group is that of the atoms within about 3 Å of the defect, to 0.05 Å. Modes that it makes degenerate are given as one, at their mean, since the cell's shape and its k-points can split them, and can lower the point group too. Wavenumbers are harmonic unless they're called anharmonic, and are for each element's commonest isotope. Whether a mode shows in infrared absorption or Raman scattering isn't calculated. A light atom's force constants and own wavenumbers are with every other atom held, along its three principal axes, and aren't lines of a spectrum. Its quartiles are those of the wavenumbers among which its kinetic energy along that axis is shared once all atoms move. Inside the host's bands these are rough, since they rest mostly on the perfect crystal's force constants, and are no sharp lines. A small v is a vacancy.", "notes": ["A smaller cell, of 80 sites, was tried first and given up. A light atom's bond came out 0.7% off the search's.", "In a cell of 80 sites with one k-point its structure, its electrons or its highest mode changed, so the methods aren't compared there, and HSE06 wasn't run.", "Its values may then still depend on the cell's size and the k-points."], "structure_in_r²SCAN": {"shape": "One Hf lies on a 6-fold site of Al, with 6 O at 2.01 to 2.09 Å and 1 H at 2.06 Å. One H lies between the sites, with 1 O at 1.54 Å. Those two atoms are 2.06 Å apart.", "point_group": "C1", "atoms_Å": {"H#1": "0.000 0.000 0.000", "O#2": "-0.085 -1.418 -0.591", "Hf#3": "1.239 -0.181 -1.631", "La#4": "-1.566 1.476 -0.551", "La#5": "1.307 -0.202 1.807", "O#6": "1.220 1.627 -0.706", "O#7": "1.472 -1.866 -2.744", "O#8": "2.526 0.696 -2.903", "O#9": "2.747 -0.778 -0.436", "O#10": "-0.325 0.394 -2.766"}, "largest_force_left_eV/Å": 0.005}, "electrons_in_r²SCAN": {"net_spin_μB": 1, "moments_in_the_atoms'_spheres_μB": {"H#1": 0.21, "O#2": 0.26, "La#4": 0.05, "O#6": 0.09}, "least_gap_within_one_spin_at_the_k_point_eV": 2.84, "energies_of_other_net_spins_above_it_unrelaxed_eV": {"3 μB": 4.61}}, "top_of_the_host's_phonon_bands_in_r²SCAN": "767 cm⁻¹, from the force constants of a perfect cell of 160 sites. Those lack the long-range field of the longest longitudinal optical waves, which may lie higher, or in a gap. Without that field a gap among the optical bands can also close, and a mode in it then isn't listed.", "local_modes": [{"r²SCAN_wavenumber_cm⁻¹": 1124, "degeneracy": 1, "lies": "47% above the host's phonon bands", "motion": "H#1 moves to and fro between La#4 and La#5, lengthening one distance as it shortens the other: an asymmetric stretch.", "shares_of_its_kinetic_energy": {"H#1": 0.97}, "moves_for_a_longest_of_1": {"H#1": "0.71 -0.63 0.32"}, "changes_of_bonds_with_those_moves": {"H#1–O#2": -0.44, "H#1–Hf#3": -0.23, "H#1–La#4": 1.0, "H#1–La#5": -0.73}, "direction_of_H#1's_move": "72° from the c axis", "isotopes_in_r²SCAN": [{"change": "D in place of H at H#1", "wavenumber_cm⁻¹": 815, "shift_cm⁻¹": -308.8, "ratio_of_H's_to_D's": 1.379}], "by_method_cm⁻¹": {"r²SCAN": 1124, "PBEsol": 1126, "RPBE": 1135}, "methods'_range_as_%_of_their_mean": 1.0}, {"r²SCAN_wavenumber_cm⁻¹": 1062, "degeneracy": 1, "lies": "39% above the host's phonon bands", "motion": "It mainly stretches Hf#3–H#1.", "shares_of_its_kinetic_energy": {"H#1": 0.92, "O#2": 0.03, "O#6": 0.02}, "moves_for_a_longest_of_1": {"H#1": "-0.30 0.11 0.95"}, "changes_of_bonds_with_those_moves": {"H#1–O#2": 0.48, "H#1–Hf#3": 0.94, "H#1–La#5": -0.59}, "direction_of_H#1's_move": "18° from the c axis", "isotopes_in_r²SCAN": [{"change": "D in place of H at H#1", "no_value": "It then mixes with other modes, or no longer counts as local."}], "by_method_cm⁻¹": {"r²SCAN": 1062, "PBEsol": 990, "RPBE": 1003}, "methods'_range_as_%_of_their_mean": 7.1}, {"r²SCAN_wavenumber_cm⁻¹": 871, "degeneracy": 1, "lies": "14% above the host's phonon bands", "shares_of_its_kinetic_energy": {"H#1": 0.32, "O#6": 0.18, "O#8": 0.12, "O#10": 0.08, "O#7": 0.08, "O#9": 0.07, "O#2": 0.02}, "moves_for_a_longest_of_1": {"H#1": "0.58 0.76 0.28", "O#2": "0.00 -0.06 -0.02", "O#6": "0.00 -0.17 -0.09", "O#7": "-0.02 0.10 0.08", "O#8": "-0.10 -0.07 0.09", "O#9": "-0.09 0.03 -0.07", "O#10": "0.10 -0.05 0.07"}, "changes_of_bonds_with_those_moves": {"H#1–O#2": 0.91, "H#1–La#5": -0.5}, "direction_of_H#1's_move": "74° from the c axis", "isotopes_in_r²SCAN": [{"change": "D in place of H at H#1", "no_value": "It then mixes with other modes, or no longer counts as local."}], "by_method_cm⁻¹": {"r²SCAN": 871, "PBEsol": 831, "RPBE": 843}, "methods'_range_as_%_of_their_mean": 4.8}, {"r²SCAN_wavenumber_cm⁻¹": 837, "degeneracy": 1, "lies": "9% above the host's phonon bands", "shares_of_its_kinetic_energy": {"H#1": 0.37, "O#9": 0.11, "O#2": 0.1, "O#7": 0.09, "O#8": 0.09, "O#10": 0.09}, "moves_for_a_longest_of_1": {"H#1": "0.72 0.69 -0.06", "O#2": "-0.07 -0.10 0.05", "O#7": "0.00 -0.11 -0.07", "O#8": "0.08 0.04 -0.08", "O#9": "0.09 -0.05 0.09", "O#10": "-0.10 0.04 -0.07"}, "changes_of_bonds_with_those_moves": {"H#1–O#2": 0.73, "H#1–Hf#3": -0.43, "H#1–La#5": -0.31}, "direction_of_H#1's_move": "86° from the c axis", "isotopes_in_r²SCAN": [{"change": "D in place of H at H#1", "no_value": "It then mixes with other modes, or no longer counts as local."}]}], "light_atoms_in_r²SCAN": [{"atom": "H#1", "neighbours_Å": {"O#2": 1.539, "Hf#3": 2.056, "La#4": 2.222, "La#5": 2.239}, "principal_axes": [{"axis": "0.69 -0.60 0.41", "force_constant_eV/Å²": 4.58, "own_wavenumber_cm⁻¹": 1111, "quartiles_cm⁻¹": [1120, 1120, 1120]}, {"axis": "0.40 -0.16 -0.90", "force_constant_eV/Å²": 3.96, "own_wavenumber_cm⁻¹": 1034, "quartiles_cm⁻¹": [1060, 1060, 1060]}, {"axis": "-0.60 -0.79 -0.13", "force_constant_eV/Å²": 2.28, "own_wavenumber_cm⁻¹": 784, "quartiles_cm⁻¹": [740, 840, 870]}], "harmonic_zero_point_energy_saved_by_D_meV": 52}], "bonds_by_method_Å": {"H#1–O#2": {"r²SCAN": 1.539, "PBEsol": 1.608, "RPBE": 1.63}}, "host_crystal": {"primitive_cell_Å": ["-2.6844 1.5498 4.3704", "-2.6844 -1.5498 -4.3704", "0.0000 -3.0997 4.3704"], "supercell_matrices": {"160 sites": [[-1, 1, -1], [-1, 1, 3], [3, 1, -1]]}}, "run_times": ["r²SCAN relaxation, force constants and local modes, in VASP, in the small cell (81 atoms): 9,306 s on 16 vCPUs (AMD EPYC).", "r²SCAN relaxation, force constants and local modes, in VASP, in the main cell (161 atoms): 22,940 s on 32 vCPUs (AMD EPYC).", "r²SCAN relaxation and displacements, in VASP, in the small cell (81 atoms): 3,945 s on 16 vCPUs (Intel Xeon).", "PBEsol relaxation and displacements, in VASP, in the main cell (161 atoms): 12,405 s on 32 vCPUs (Intel Xeon).", "RPBE relaxation and displacements, in VASP, in the main cell (161 atoms): 10,219 s on 32 vCPUs (AMD EPYC).", "r²SCAN single point at another spin, in VASP, in the main cell (161 atoms): 1,929 s on 32 vCPUs (AMD EPYC)."]}